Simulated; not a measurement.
{"material": "amorphous As₄₂Ge₁₀Ga₇Te₄₁", "family": "chalcogenide glasses", "design": {"Ge": 10, "As": 42, "Sb": 0, "Si": 0, "Ga": 7, "chalcogens": {"Te": 100}}, "nominal_atomic_percent": {"As": 42, "Ge": 10, "Ga": 7, "Te": 41.0}, "method": "One small cell of this glass, which a learned potential quenched from the melt. r²SCAN-D3 in the DFT code relaxed the atoms without spin, in a cell whose volume the potential had set, and HSE06 was run on the result. A gap lies between a cell's highest filled and lowest empty levels at Γ. The gap without tail states leaves about four orbitals per hundred atoms out of each band. The formation energy is from the elements' crystals, with no correction. The quench is many orders of magnitude faster than any real melt's, and the glass has no hydrogen or pores, so a deposited film may be denser or lighter. This composition may crystallise or unmix when it is really melted. In tests r²SCAN-D3 lowered the potential's resting cells by 20 to 75 meV/atom, so the potential's structures are approximate.", "check_against_measurements": "None of these values has been checked against measurements.", "atoms_in_the_cell": {"As": 33, "Ga": 5, "Ge": 8, "Te": 33}, "shows_crystalline_order": false, "formation_energy_ev_per_atom": 0.032, "r2scan_gap_ev": 0.598, "r2scan_gap_without_tail_states_ev": 1.139, "hse06_gap_ev": 0.839, "hse06_gap_without_tail_states_ev": 1.49, "relaxation": {"converged": true, "steps": 23, "energy_change_ev": -1.67, "largest_force_left_ev_per_angstrom": 0.074}, "structure_from_the_learned_potential": {"cubic_cell_side_angstrom": 13.514, "positions_angstrom": {"As": [[7.506, 11.696, 4.399], [3.689, 3.95, 4.16], [5.464, 13.085, 4.155], [3.569, 6.313, 3.595], [4.307, 9.452, 5.478], [10.383, 5.22, 8.219], [11.984, 1.255, 2.46], [11.263, 7.748, 3.493], [5.13, 10.166, 10.865], [6.056, 2.112, 6.144], [8.007, 4.298, 0.224], [7.672, 11.013, 10.573], [11.159, 10.39, 10.804], [8.313, 2.074, 2.305], [9.808, 0.164, 1.916], [2.977, 4.377, 6.522], [7.952, 5.757, 7.835], [5.607, 10.502, 13.265], [12.884, 4.783, 10.82], [7.56, 12.089, 12.791], [1.433, 1.184, 9.386], [5.365, 7.222, 5.028], [11.086, 10.255, 3.427], [9.831, 12.16, 9.66], [10.502, 5.572, 10.692], [8.65, 7.66, 6.333], [7.824, 9.473, 7.809], [9.826, 10.981, 7.464], [13.31, 13.189, 3.862], [13.452, 10.888, 2.812], [10.15, 0.24, 12.918], [4.157, 2.52, 7.756], [7.25, 0.661, 7.777]], "Ga": [[3.15, 7.075, 11.211], [12.725, 2.508, 6.594], [4.834, 6.515, 1.451], [0.928, 6.798, 1.078], [12.826, 3.902, 13.136]], "Ge": [[12.869, 2.405, 10.1], [2.318, 10.394, 8.75], [1.312, 3.368, 3.422], [6.326, 10.617, 6.265], [10.74, 7.039, 1.134], [11.152, 11.498, 13.026], [8.468, 6.842, 0.083], [12.868, 12.173, 7.497]], "Te": [[0.802, 10.172, 6.531], [12.608, 7.67, 12.964], [3.716, 12.272, 0.196], [1.95, 0.806, 2.899], [5.251, 12.472, 7.768], [9.669, 10.198, 1.221], [6.735, 0.813, 11.634], [6.081, 0.825, 1.898], [12.665, 1.295, 12.534], [11.125, 2.608, 4.538], [1.166, 0.723, 6.768], [4.212, 6.561, 7.311], [11.041, 4.423, 1.42], [1.655, 4.246, 0.824], [7.699, 4.14, 5.781], [1.218, 8.262, 9.939], [10.962, 1.819, 8.468], [2.791, 4.461, 10.826], [0.531, 12.237, 10.022], [5.665, 7.645, 10.715], [9.036, 8.823, 11.19], [4.143, 10.895, 3.269], [4.063, 0.175, 11.356], [0.109, 11.502, 0.292], [0.319, 7.309, 3.563], [5.38, 4.348, 0.101], [0.368, 4.83, 6.971], [8.955, 3.548, 11.353], [3.057, 8.125, 0.217], [9.032, 13.153, 6.017], [11.07, 7.615, 7.377], [5.264, 3.867, 9.689], [7.0, 7.869, 1.973]]}}, "structure_relaxed_by_dft": {"cubic_cell_side_angstrom": 13.514, "positions_angstrom": {"As": [[7.498, 11.564, 4.405], [3.682, 3.99, 4.136], [5.457, 12.92, 4.125], [3.577, 6.361, 3.494], [4.208, 9.37, 5.391], [10.781, 5.279, 8.025], [12.068, 1.342, 2.648], [11.3, 7.588, 3.502], [5.35, 10.724, 10.794], [5.988, 2.195, 6.298], [8.12, 4.341, 13.511], [7.787, 10.77, 11.391], [10.994, 10.09, 10.924], [8.359, 2.109, 2.334], [9.913, 0.252, 2.016], [3.112, 4.403, 6.524], [8.295, 5.661, 7.779], [5.041, 11.113, 13.345], [13.112, 4.619, 10.837], [7.076, 12.6, 0.134], [1.277, 0.759, 9.623], [5.38, 7.208, 4.947], [11.284, 10.107, 3.497], [9.531, 11.789, 9.909], [10.825, 5.575, 10.486], [8.771, 7.598, 6.229], [7.728, 9.261, 7.763], [9.691, 10.76, 7.617], [13.277, 12.996, 3.838], [0.098, 10.713, 2.81], [10.339, 0.328, 13.04], [4.382, 2.789, 8.081], [7.048, 0.558, 7.87]], "Ga": [[2.926, 7.369, 11.058], [12.988, 2.482, 6.689], [4.826, 6.511, 1.302], [0.976, 6.703, 1.072], [12.864, 3.92, 13.185]], "Ge": [[12.861, 2.214, 10.232], [1.894, 10.524, 8.606], [1.193, 3.486, 3.53], [6.25, 10.467, 6.236], [10.828, 6.986, 1.128], [11.16, 11.443, 13.072], [8.563, 6.851, 0.098], [12.807, 12.495, 6.434]], "Te": [[0.569, 10.198, 6.259], [12.652, 7.481, 12.913], [3.277, 13.021, 13.189], [2.014, 0.774, 3.335], [5.095, 12.335, 7.674], [9.767, 10.217, 1.364], [6.962, 0.699, 11.637], [6.093, 0.901, 1.927], [12.836, 1.202, 12.765], [11.166, 2.441, 4.834], [1.435, 0.71, 6.942], [4.122, 6.692, 7.226], [10.968, 4.291, 1.346], [1.741, 4.121, 0.836], [7.846, 3.982, 5.819], [0.923, 8.311, 9.703], [11.04, 1.813, 8.465], [2.711, 4.746, 10.573], [0.066, 11.96, 10.031], [5.395, 8.106, 10.506], [8.833, 8.316, 11.173], [4.468, 10.74, 3.052], [4.173, 0.688, 10.898], [0.14, 11.16, 0.233], [0.359, 7.096, 3.571], [5.396, 4.346, 13.477], [0.546, 4.813, 7.097], [8.975, 3.793, 11.005], [2.996, 8.102, 0.14], [8.867, 12.983, 6.207], [11.125, 7.885, 7.393], [5.481, 4.188, 10.07], [6.943, 7.995, 1.721]]}}, "run_times": ["a learned potential's quench at 0.5 K/ps in LAMMPS, 4 melts to a run, 4 runs (400 atoms): 8,189 to 8,250 s each on 4 vCPUs (AMD EPYC).", "a learned potential's quench of 6 small cells in LAMMPS (81 atoms): 294 s on 4 vCPUs (AMD EPYC).", "r²SCAN-D3 relaxation, 6 runs (78 to 81 atoms): 189 to 409 s each on 16 vCPUs (AMD EPYC, Intel Xeon).", "r²SCAN-D3 single point, 6 runs (78 to 81 atoms): 9 to 19 s each on 16 vCPUs (AMD EPYC).", "HSE06 single point, 6 runs (78 to 81 atoms): 28 to 50 s each on 16 vCPUs (AMD EPYC)."]}